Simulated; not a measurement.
{"formula": "Cs2Ce(PO4)2", "space_group": "P-3m1", "property": "effective masses", "method": {"name": "r²SCAN without spin–orbit coupling or phonons, as the bare bands' conductivity masses, averaged over each edge's carriers at 300 K", "program": "The DFT code and BoltzTraP2 26.3.1"}, "notes": ["A carrier's mass is the harmonic mean over directions.", "The distance to the next band is the least at one k-point, among the states within 0.1 eV of the edge.", "A density-of-states mass gives the effective density of states at 300 K, and can lie under the conductivity mass where a band isn't parabolic.", "Values are capped at 50 mₑ. A heavier mass is only rough, and the interpolation's noise can make it far too light.", "The remaining notes are on the crystal's structure and ground state.", "The gap in r²SCAN is typically 20 to 30% too narrow, by our tests."], "caution": "Some of these results are doubtful; see the notes after them.", "values": {"electron_mass_mₑ": "over 50", "electron_masses_by_direction_mₑ": {"in the ab plane": "over 50", "along c": "over 50"}, "electron_density_of_states_mass_mₑ": 38, "effective_density_of_conduction_states_at_300_K_per_cm3": 5.9e+21, "conduction_bottom_at": "A", "distance_to_the_next_conduction_band_eV": 0.12, "hole_mass_mₑ": 6.4, "hole_masses_by_direction_mₑ": {"in the ab plane": 4.4, "along c": "over 50"}, "hole_density_of_states_mass_mₑ": 17, "effective_density_of_valence_states_at_300_K_per_cm3": 1.7e+21, "valence_top_at": "A", "distance_to_the_next_valence_band_eV": 0.0}, "structure": {"cell": {"a": 5.683, "c": 9.469}, "sites": [["Cs", "2d", "1/3", "2/3", 0.3341], ["Ce", "1a", 0, 0, 0], ["P", "2d", "1/3", "2/3", 0.8058], ["O", "2d", "1/3", "2/3", 0.6464], ["O", "6i", 0.1857, 0.8143, 0.8631]], "relaxed_in": "r²SCAN", "starting_structure": "a guess, made by putting other elements into another crystal's structure, and relaxing or resizing it with learned potentials"}, "ground_state": {"method": "r²SCAN", "program": "dft", "energy_above_hull_meV_per_atom": 0, "magnetic_order": "none"}, "notes_on_the_results": {"notes": ["Electrons, whose edge lies at A: 1400 mₑ in the ab plane and over 100000 along c, with a harmonic mean of 2000. Their density-of-states mass, with all bands and valleys, is 37.9 mₑ. At the edge's own wavevector, the next band lies 0.16 eV higher. Among the states within 0.1 eV of the edge, that vertical distance falls to about 0.12 eV.", "Holes, whose edge lies at A: 4.42 mₑ in the ab plane and 76 along c, with a harmonic mean of 6.44. Their density-of-states mass, with all bands and valleys, is 16.6 mₑ. Two bands meet at the edge, to within 5 meV.", "With spin–orbit coupling the conduction bottom is at M, so the electrons' masses may differ from these.", "The gap of these bands, 1.74 eV, is well under HSE06's with spin–orbit coupling, 3.11, so their edges may be other states than the real ones, or have other shapes.", "The conduction band may be cerium's 4f, which r²SCAN misplaces."], "on_the_method": {"known_error": "We have no test on bands as narrow as its electrons' and holes', whose masses depend strongly on the functional, and whose real carriers often hop as small polarons."}}, "run_times": {"this_property": ["r²SCAN single point with band energies, 2 runs (13 atoms, 48 k-points): 9 s (bands at 27 k-points) and 14 s (bands at 31 k-points) on 4 vCPUs (Intel Xeon).", "r²SCAN single point with band energies, 3 runs (13 atoms, 48 k-points): from 6 s (bands at 194 k-points) to 10 s (bands at 320 k-points) on 16 vCPUs (AMD EPYC), summing to 25 s.", "BoltzTraP2, band interpolation and Boltzmann transport (13 atoms, 11 bands, 228 irreducible k-points): 11 s on 4 vCPUs (Intel Xeon).", "Together these used 8.9 vCPU-minutes."]}}